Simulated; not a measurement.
{"material": "YNi2Ge2", "structure_type": "space group I4/mmm", "space_group": "I4/mmm (139)", "method": "Plane-wave PAW DFT, on a perfect, fully ordered crystal. r²SCAN, PBEsol and RPBE each relaxed it at 0 K within its space group, and searched its primitive cell for a lower electronic or magnetic state. Each keeps its own lattice. The main method is r²SCAN, whose lattice and moments any further method takes, with no such search. Spin–orbit coupling is left out unless it's named. The values are thermal means at 295 K over the interpolated bands' Fermi surface, of both spins. ρλ is the resistivity times the mean free path if every state has the same path, and at equal specularity and reflection a lower one usually means that walls and grain boundaries cost less. Its mean is that of the mean conductivity. The ballistic conductance is per area of the named plane. Sheets are counted in the double-zone scheme where the space group sticks bands together. A separate HSE06 run did search for a lower state, and the doubts give its result. These values have no lab check of their own.", "conventional_cell_by_method": {"r²SCAN": {"a_A": 4.0383, "c_A": 9.7522}, "PBEsol": {"a_A": 4.0105, "c_A": 9.7092}, "RPBE": {"a_A": 4.1058, "c_A": 9.9174}}, "primitive_cell_in_r²SCAN": {"vectors_A": [[-2.0191, 2.0191, 4.8761], [2.0191, -2.0191, 4.8761], [2.0191, 2.0191, -4.8761]], "fractional_sites": [["Y", 0.0, 0.0, 0.0], ["Ni", 0.75, 0.25, 0.5], ["Ni", 0.25, 0.75, 0.5], ["Ge", 0.3706, 0.3706, 0.0], ["Ge", 0.6294, 0.6294, 0.0]]}, "doubts": ["Some of these results are doubtful; see the notes after them."], "by_method": {"r²SCAN": {"rho_lambda_1e-16_ohm_m2": {"along a": 12.4, "along c": 9.43, "mean": 11.2}, "ballistic_conductance_1e15_S_m2": {"(001)": 0.712, "(100)": 0.62, "(110)": 0.602, "(101)": 0.663, "(111)": 0.628, "mean over all planes": 0.669}, "area_of_both_spins_per_A2": 27.3, "mean_speed_1e5_m_s": 5.49, "states_per_eV_and_atom": 0.596}, "PBEsol": {"rho_lambda_1e-16_ohm_m2": {"along a": 12.3, "along c": 8.88, "mean": 10.9}, "ballistic_conductance_1e15_S_m2": {"(001)": 0.748, "(100)": 0.628, "(110)": 0.612, "(101)": 0.678, "(111)": 0.642, "mean over all planes": 0.689}, "area_of_both_spins_per_A2": 28.1, "mean_speed_1e5_m_s": 5.21, "states_per_eV_and_atom": 0.646}, "RPBE": {"rho_lambda_1e-16_ohm_m2": {"along a": 12.8, "along c": 9.39, "mean": 11.4}, "ballistic_conductance_1e15_S_m2": {"(001)": 0.711, "(100)": 0.6, "(110)": 0.585, "(101)": 0.645, "(111)": 0.613, "mean over all planes": 0.655}, "area_of_both_spins_per_A2": 26.7, "mean_speed_1e5_m_s": 5.05, "states_per_eV_and_atom": 0.674}, "r²SCAN with spin–orbit coupling": {"rho_lambda_1e-16_ohm_m2": {"along a": 12.4, "along c": 9.49, "mean": 11.2}, "ballistic_conductance_1e15_S_m2": {"(001)": 0.707, "(100)": 0.618, "(110)": 0.601, "(101)": 0.661, "(111)": 0.627, "mean over all planes": 0.667}, "area_of_both_spins_per_A2": 27.2, "mean_speed_1e5_m_s": 5.45, "states_per_eV_and_atom": 0.597}, "LAK": {"rho_lambda_1e-16_ohm_m2": {"along a": 12.3, "along c": 9.43, "mean": 11.2}, "ballistic_conductance_1e15_S_m2": {"(001)": 0.712, "(100)": 0.623, "(110)": 0.604, "(101)": 0.666, "(111)": 0.63, "mean over all planes": 0.671}, "area_of_both_spins_per_A2": 27.4, "mean_speed_1e5_m_s": 5.45, "states_per_eV_and_atom": 0.603}, "TASK": {"rho_lambda_1e-16_ohm_m2": {"along a": 12.3, "along c": 9.75, "mean": 11.3}, "ballistic_conductance_1e15_S_m2": {"(001)": 0.695, "(100)": 0.624, "(110)": 0.604, "(101)": 0.659, "(111)": 0.624, "mean over all planes": 0.663}, "area_of_both_spins_per_A2": 27.0, "mean_speed_1e5_m_s": 5.83, "states_per_eV_and_atom": 0.552}, "HSE06": {"rho_lambda_1e-16_ohm_m2": {"along a": 12.6, "along c": 8.68, "mean": 10.9}, "ballistic_conductance_1e15_S_m2": {"(001)": 0.765, "(100)": 0.626, "(110)": 0.606, "(101)": 0.67, "(111)": 0.63, "mean over all planes": 0.686}, "area_of_both_spins_per_A2": 28.0, "mean_speed_1e5_m_s": 7.37, "states_per_eV_and_atom": 0.445}}, "mean_rho_lambda": {"range_across_methods_as_percent_of_their_mean": 5.0, "over_copper's_in_the_same_functional": {"r²SCAN": 1.71, "PBEsol": 1.67, "RPBE": 1.65, "r²SCAN with spin–orbit coupling": 1.71, "LAK": 1.7, "TASK": 1.72, "HSE06": 1.66}}, "sheets_in_r²SCAN_at_0_K_with_at_least_1_percent_of_the_area": [{"copies": 1, "form": "open", "percent_of_the_area": 50.0, "mean_speed_1e5_m_s": 4.99}, {"copies": 1, "form": "open", "percent_of_the_area": 25.0, "mean_speed_1e5_m_s": 4.41}, {"copies": 1, "form": "closed, around holes", "percent_of_the_area": 23.0, "mean_speed_1e5_m_s": 8.14}, {"copies": 4, "form": "closed, around electrons", "percent_of_the_area": 2.1, "mean_speed_1e5_m_s": 3.74}], "percent_of_the_projected_states_within_0.1_eV_of_the_Fermi_level_in_r²SCAN": {"Y s": 1, "Y d": 23, "Ni s": 1, "Ni p": 2, "Ni d": 50, "Ge s": 2, "Ge p": 21}, "notes_on_the_results": {"doubts": ["In HSE06 the program warned of a possible lower state, with a gap or unpaired spins, though true metals can get that warning too. A search of the primitive cell found one 31 meV an atom lower, with moments of up to 0.71 µB. All other HSE06 values here are of the higher state. In HSE06 the lower one's mean ρλ is 15.5e-16 Ω m², or 1.42 times the higher one's. Hybrids tend to overstate metals' magnetism, and no finer mesh was tried, so the real crystal may have no such state."]}, "run_times": ["r²SCAN relaxation of the crystal, with a search for lower electronic states, in the DFT code (5 atoms): 286 s on 32 vCPUs (Intel Xeon).", "PBEsol relaxation of the crystal, with a search for lower electronic states, in the DFT code (5 atoms): 249 s on 32 vCPUs (Intel Xeon).", "RPBE relaxation of the crystal, with a search for lower electronic states, in the DFT code (5 atoms): 142 s on 32 vCPUs (AMD EPYC).", "r²SCAN Fermi surface, in the DFT code (5 atoms): 57 s on 16 vCPUs (Intel Xeon).", "PBEsol Fermi surface, in the DFT code (5 atoms): 11 s on 16 vCPUs (AMD EPYC).", "RPBE Fermi surface, in the DFT code (5 atoms): 17 s on 16 vCPUs (Intel Xeon 6975P-C).", "r²SCAN with spin–orbit coupling Fermi surface, in the DFT code (5 atoms): 96 s on 16 vCPUs (Intel Xeon Platinum 8488C).", "LAK Fermi surface, in the DFT code (5 atoms): 35 s on 16 vCPUs (AMD EPYC 9755).", "TASK Fermi surface, in the DFT code (5 atoms): 21 s on 16 vCPUs (AMD EPYC).", "HSE06 Fermi surface, in the DFT code (5 atoms): 45 s on 16 vCPUs (AMD EPYC).", "HSE06 Fermi surface after a search for lower electronic states, in the DFT code (5 atoms): 1,255 s on 16 vCPUs (Intel Xeon 6975P-C)."]}